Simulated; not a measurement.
{"film": "amorphous In–Ga–Zn oxide (In:Ga:Zn = 1:1:4)", "defect": "one H in an oxygen vacancy", "series": "Single H atoms in oxygen vacancies in amorphous In–Ga–Zn oxide (In:Ga:Zn = 1:1:4), from site to site", "method": "Plane-wave PAW DFT in our DFT code, at the one k-point (¼, ¼, ¼) and at the film's own fixed lattice. r²SCAN found the structures, with the middle of a smooth cutoff at 330 eV in the searches and then at 540 eV. HSE06, DD-PBE0 and HISS are single points at those structures, at 510 eV. DD-PBE0 has 1/ε∞ = 0.272 of exact exchange, by the film's calculated ε∞, and HISS is a double range-separated hybrid. An even number of electrons was relaxed without spin, and then tested for a lower magnetic state in r²SCAN, but in the hybrids only at saddles with a narrow gap. \"HSE06, relaxed\" is no single point, but has each structure converged again in HSE06. At each charge DFT relaxed starting structures about the site, and for a full shell that stayed there a learned potential proposed more. The lowest form at the site was taken, which needn't be the lowest in the cell. Where hops were searched, it then settled, step by step, into any lower minimum that it reaches with its electrons kept, either over less than 0.2 eV or, if that minimum is no hop away, by a way no higher than its lowest hop. Values are for the settled form unless they say otherwise. Only forms with the H on metal were searched, and a hydroxyl beside trapped electrons may lie lower. Further electrons count as the defect's if a metal within 4.2 Å of the H has a good share of them, so their trap may be a new bond beside it. Some starts at −1 moved metals or an O by 1 to 3 Å to make room for one, and how fast such a form arises is unknown. The learned potential followed up only the first round of those starts, and only where that gave a new or lower form. A hop moves an O or H by over 1.5 Å to another site, or changes what an H is bonded to. It keeps any trapped electrons at every minimum and saddle on its way, and in r²SCAN has a barrier back of at least 0.15 eV. Its barrier is r²SCAN's highest saddle over the start, with no zero-point energy or correction for images. Where it has several, those within 0.1 eV of that one were tested too, and some lower ones, as where its prefactor is large. Its rate adds the waiting time over any of them that lengthens the wait by a quarter or more in some method. An untested one may still be the slowest. A rate is along that one way, and counts no time in any minimum but the start. A hop's end may fall further. A single hop may be undone, so these aren't the activation energies of diffusion. Climbing-image nudged elastic bands (NEBs) ran towards the likeliest neighbouring minima. A saddle was sought at each hump, and any that converged was relaxed down both sides, until saddles, or NEBs with no hump, joined the two ends, or a few rounds had run. The lowest hops found are given, with each sort of end in turn. Rates are from harmonic transition-state theory with quantum modes and no thermal expansion, times Skodje and Truhlar's tunnelling factor for a parabolic barrier. A prefactor is one saddle's rate divided by exp(−barrier/kT), so it includes the zero-point energy, which the barrier leaves out. Every method's rate has r²SCAN's prefactor, in which any other mode within 15 cm⁻¹ of zero counts as 15. The modes are the whole cell's, at the lower cutoff. Structures and charges are r²SCAN's. In, Ga and Zn count as bonded to O within 2.65, 2.35 and 2.5 Å, and to H within 2.45, 2.2 and 2.25. A bond to O is broken or made if it passes that by 0.15 Å on both sides. Coordinates are in Å from the O, the vacant site, the H or the middle of two H.", "film's_making": "The film is modelled by 6 cubic, periodic and stoichiometric cells of 156 atoms, with no surface and no hydrogen of their own. A learned potential cooled each from a melt, at 10 K/ps from 1,900 to 700 K, at no pressure. 2 more of this film's cells were dropped for beginning to crystallise. r²SCAN relaxed the cells to zero pressure, though a cube keeps a shear stress of about 1 GPa, and aged them: it put a vacancy (neutral, and +2) or a proton at each O, or a hydride beside each metal atom, relaxed, undid that and relaxed again, and kept any form that was over 0.04 eV lower with no O–O or metal–metal bond. A wider search can still find lower ones. A sputtered or ALD film isn't made so, and its structure may differ.", "known_errors": "At 34 sites r²SCAN's search was repeated with twice the effort and another seed. Of their 50 lowest barriers, 37 stayed within 0.05 eV. The rest moved by a median of 24%, and three several-fold, mostly as the defect began in another form. At the full cutoff and with opposite finite differences, 12 hops' r²SCAN prefactors moved by 0.08 of a decade (root mean square; 20%), but the harmonic approximation itself wasn't tested. Converged again in cells eight times as large, in r²SCAN at the lower cutoff, 61 barriers moved by 0.10 eV (root mean square; 12% of their mean), and most where the defect rearranges the film widely. Nine more had saddles whose filled level lay over r²SCAN's conduction edge or within 0.3 eV of it, and at least four of those ionised. Even with their electrons kept at the defect, the nine fell by 25% on average (17% in HSE06 at those structures), and two by over 75%. At the same structures, 31 r²SCAN barriers differed in VASP by 0.05 eV (root mean square; 6%). Against the RPA at the same structures, 36 barriers of defects with H were on average 12% lower in r²SCAN, and 7 to 8% in HSE06 and DD-PBE0, while HISS's scattered by 12%. For 24 of bare vacancies, the root mean square difference was 5% in HSE06 and DD-PBE0, 10% in r²SCAN and 14% in HISS.", "lab_check": "We found no measured barrier or rate that is known to be this defect's, so these values are unchecked. Models of films' anneals and transistors' drift that were built on like calculations have missed their tests against measurements.", "cell": {"atoms": "In12 Ga12 Zn48 O84", "side_Å": 12.52, "film's_density_g/cm³": 5.7}, "site": "cell 4, site 118 (GaZn2), an O that was chosen at random, apart from its cell's others", "charges": [{"charge": "+1", "start": {"vacant_O_site_in_the_perfect_film": {"its_metals_(and_how_many_O_each_has)": "Ga at 1.82 Å (4 O), Zn at 1.89 Å (4 O), Zn at 1.92 Å (4 O)", "Bader_charge_e": -1.29, "electron's_potential_energy_over_the_mean_at_O_eV": 0.26}, "hydrogen_is": "H on metal", "hydrogen": [{"nearest_O_Å": 2.79, "its_metals": "Ga at 1.71 Å (3 O), Zn at 1.74 Å (3 O)", "Bader_charge_e": -0.45}]}, "search": "48 relaxations at neighbouring places, 46 NEBs and 47 saddles", "hops": [{"hop": "from H on metal to a hydroxyl", "saddles_on_the_way": 1, "H_moves_Å": [1.54], "film's_change": {"furthest_move": "O by 0.64 Å", "move_over_0.5_Å": "1 O and 1 Zn", "bonds_broken": "1 Zn–O"}, "saddle": {"its_unstable_mode_moves_most": "H", "hydrogen": [{"nearest_O_Å": 1.368, "next_O_Å": 2.85, "between_those_O_Å": 3.1, "nearest_O's_metals": "Zn at 1.87 Å (3 O), In at 2.21 Å (6 O), In at 2.26 Å (6 O)", "its_metals": "Ga at 1.84 Å (3 O), Zn at 2.11 Å (3 O)", "Bader_charge_e": 0.04}], "atoms_within_3.5_Å_of_the_moving_H_xyz": "H 0.00 0.00 0.00; O -1.35 -0.13 -0.21; Ga 1.02 -1.17 0.99; Zn 1.87 0.94 -0.26; Zn -1.52 1.73 -0.17; O -0.27 -1.91 2.09; O 1.08 -2.65 -0.18; In -2.25 -1.55 1.30; Zn 1.71 -1.87 -1.83; In -2.10 -1.16 -2.01; O 2.72 -0.16 -1.85; O -0.10 -1.98 -2.64; O 2.59 -1.17 1.91; O 0.53 1.39 -3.11; O 1.77 2.84 -0.91", "imaginary_wavenumber_cm⁻¹": 1304}, "end": {"hydrogen_is": "a hydroxyl", "hydrogen": [{"nearest_O_Å": 0.988, "next_O_Å": 2.8, "between_those_O_Å": 3.56, "nearest_O's_metals": "Zn at 1.95 Å (3 O), In at 2.24 Å (6 O), In at 2.33 Å (6 O)", "Bader_charge_e": 0.53}], "trapped_electrons": {"of_the_highest_filled_level": "Zn with 3 O has 17% (and gains 0.47 e), Ga with 3 O has 15% (and gains 0.66 e)", "closest_of_those_metals": "Zn–Ga at 2.51 Å, against 2.97 in the perfect film"}}, "end_over_the_start_eV": {"r²SCAN": 0.79, "HSE06": 0.81, "DD-PBE0": 0.84, "HISS": 1.05, "HSE06, relaxed": 0.8}, "barrier_eV": {"r²SCAN": 1.25, "HSE06": 1.36, "DD-PBE0": 1.41, "HISS": 1.66, "HSE06, relaxed": 1.37}, "barrier's_range_across_methods": {"eV": 0.41, "percent_of_their_mean": 29}, "zero-point_change_eV": -0.1, "rates": {"100 °C": {"prefactor_THz": 2100.0, "log10_of_the_rate_per_second": {"r²SCAN": -1.6, "HSE06": -3.1, "DD-PBE0": -3.7, "HISS": -7.1, "HSE06, relaxed": -3.1}, "range_in_decades": 5.5, "H's_rate_over_D's": 3.9}, "250 °C": {"prefactor_THz": 620.0, "log10_of_the_rate_per_second": {"r²SCAN": 2.7, "HSE06": 1.6, "DD-PBE0": 1.2, "HISS": -1.2, "HSE06, relaxed": 1.6}, "range_in_decades": 3.9, "H's_rate_over_D's": 2.2}, "400 °C": {"prefactor_THz": 390.0, "log10_of_the_rate_per_second": {"r²SCAN": 5.2, "HSE06": 4.4, "DD-PBE0": 4.0, "HISS": 2.1, "HSE06, relaxed": 4.4}, "range_in_decades": 3.1, "H's_rate_over_D's": 1.8}}}, {"hop": "from H on metal to a hydroxyl", "saddles_on_the_way": 1, "H_moves_Å": [2.58], "film's_change": {"furthest_move": "Zn by 0.45 Å"}, "saddle": {"its_unstable_mode_moves_most": "H", "hydrogen": [{"nearest_O_Å": 1.552, "its_metals": "Zn at 1.81 Å (3 O)", "Bader_charge_e": 0.01}], "atoms_within_3.5_Å_of_the_moving_H_xyz": "H 0.00 0.00 0.00; O 0.69 1.13 0.82; Zn 0.61 -0.25 -1.68; Ga -0.39 -2.21 -0.29; Ga 2.50 0.68 0.59; O 2.47 -0.06 -1.05; Zn 0.36 2.65 -0.67; O 1.20 -2.45 0.56; O 0.48 1.62 -2.36; Zn -2.72 0.44 -1.43; In 0.08 1.43 2.96; O -1.94 1.22 2.60", "imaginary_wavenumber_cm⁻¹": 1273}, "end": {"hydrogen_is": "a hydroxyl", "hydrogen": [{"nearest_O_Å": 0.973, "next_O_Å": 2.77, "between_those_O_Å": 3.11, "nearest_O's_metals": "Ga at 1.94 Å (4 O), In at 2.32 Å (5 O), Zn at 2.41 Å (4 O)", "Bader_charge_e": 0.57}], "trapped_electrons": {"of_the_highest_filled_level": "Zn with 3 O has 13% (and gains 0.50 e), Ga with 3 O has 12% (and gains 0.57 e), Zn with 3 O has 8% (and gains 0.22 e)", "closest_of_those_metals": "Zn–Ga at 2.54 Å, against 2.97 in the perfect film"}}, "end_over_the_start_eV": {"r²SCAN": 0.07, "HSE06": 0.07, "DD-PBE0": 0.1, "HISS": 0.27, "HSE06, relaxed": 0.06}, "barrier_eV": {"r²SCAN": 1.58, "HSE06": 1.71, "DD-PBE0": 1.76, "HISS": 2.02, "HSE06, relaxed": 1.7}, "barrier's_range_across_methods": {"eV": 0.44, "percent_of_their_mean": 25}, "zero-point_change_eV": -0.1, "rates": {"100 °C": {"prefactor_THz": 920.0, "log10_of_the_rate_per_second": {"r²SCAN": -6.4, "HSE06": -8.1, "DD-PBE0": -8.8, "HISS": -12.3, "HSE06, relaxed": -8.0}, "range_in_decades": 5.9, "H's_rate_over_D's": 4.0}, "250 °C": {"prefactor_THz": 270.0, "log10_of_the_rate_per_second": {"r²SCAN": -0.8, "HSE06": -2.1, "DD-PBE0": -2.5, "HISS": -5.0, "HSE06, relaxed": -1.9}, "range_in_decades": 4.2, "H's_rate_over_D's": 2.2}, "400 °C": {"prefactor_THz": 170.0, "log10_of_the_rate_per_second": {"r²SCAN": 2.4, "HSE06": 1.4, "DD-PBE0": 1.0, "HISS": -0.9, "HSE06, relaxed": 1.5}, "range_in_decades": 3.3, "H's_rate_over_D's": 1.8}}}, {"hop": "H moves among the metals", "saddles_on_the_way": 1, "H_moves_Å": [4.42], "film's_change": {"furthest_move": "Ga by 1.21 Å", "move_over_0.5_Å": "2 Ga, 2 Zn and 1 In", "bonds_broken": "1 In–O and 2 Zn–O", "bonds_made": "1 Ga–O and 1 Zn–O"}, "saddle": {"its_unstable_mode_moves_most": "H", "hydrogen": [{"nearest_O_Å": 2.502, "its_metals": "Zn at 1.67 Å (3 O)", "Bader_charge_e": -0.4}], "atoms_within_3.5_Å_of_the_moving_H_xyz": "H 0.00 0.00 0.00; Zn -1.32 0.64 0.80; Ga 0.87 -1.54 -1.71; O -0.51 -2.29 -0.88; O -0.51 2.47 0.97; O -2.69 -0.29 -0.32; O 2.05 0.68 1.69; Zn 0.91 -0.58 2.66; O 2.50 -0.92 -1.44; O 1.66 -2.12 1.69; In 1.53 2.76 1.21; In 3.24 -0.77 0.62", "imaginary_wavenumber_cm⁻¹": 296}, "end": {"hydrogen_is": "H on metal", "hydrogen": [{"nearest_O_Å": 2.666, "its_metals": "Zn at 1.64 Å (3 O), Zn at 1.66 Å (4 O)", "Bader_charge_e": -0.41}]}, "end_over_the_start_eV": {"r²SCAN": 1.76, "HSE06": 1.85, "DD-PBE0": 1.85, "HISS": 1.97, "HSE06, relaxed": 1.82}, "barrier_eV": {"r²SCAN": 2.77, "HSE06": 2.94, "DD-PBE0": 2.97, "HISS": 3.2, "HSE06, relaxed": 2.93}, "barrier's_range_across_methods": {"eV": 0.42, "percent_of_their_mean": 14}, "zero-point_change_eV": -0.06, "rates": {"100 °C": {"prefactor_THz": 150.0, "log10_of_the_rate_per_second": {"r²SCAN": -23.3, "HSE06": -25.5, "DD-PBE0": -26.0, "HISS": -29.0, "HSE06, relaxed": -25.4}, "range_in_decades": 5.7, "H's_rate_over_D's": 1.7}, "250 °C": {"prefactor_THz": 120.0, "log10_of_the_rate_per_second": {"r²SCAN": -12.7, "HSE06": -14.3, "DD-PBE0": -14.6, "HISS": -16.7, "HSE06, relaxed": -14.2}, "range_in_decades": 4.1, "H's_rate_over_D's": 1.5}, "400 °C": {"prefactor_THz": 100.0, "log10_of_the_rate_per_second": {"r²SCAN": -6.8, "HSE06": -8.0, "DD-PBE0": -8.3, "HISS": -9.9, "HSE06, relaxed": -8.0}, "range_in_decades": 3.2, "H's_rate_over_D's": 1.4}}}]}], "note_on_the_runs": "A run of rough relaxations has up to four, with the time of all and the steps of the longest.", "run_times": ["rough r²SCAN relaxations of a search, in our DFT code, 14 runs (156 atoms): 224 to 530 s each on 8 vCPUs (AMD EPYC).", "rough r²SCAN bands, with their saddles and descents, in our DFT code, 46 runs (156 atoms): 118 to 1,365 s each on 8 vCPUs (AMD EPYC).", "r²SCAN saddle search and single point, in our DFT code, 3 runs (156 atoms): 237 to 336 s each on 8 vCPUs (AMD EPYC).", "single points in HSE06, DD-PBE0, HISS, with the search for lower states, in our DFT code, 6 runs (156 atoms): 38 to 54 s each on one H200.", "HSE06 saddle search and single point, in our DFT code, 3 runs (156 atoms): 24 to 26 s each on one H200.", "r²SCAN relaxation and single point, in our DFT code, 3 runs (156 atoms): 170 to 291 s each on 8 vCPUs (AMD EPYC).", "HSE06 relaxation and single point, in our DFT code, 3 runs (156 atoms): 21 to 31 s each on one H200.", "the whole cell's rough r²SCAN force constants, by finite differences, in our DFT code, 4 runs (156 atoms): 145 to 190 s each on one H200."]}